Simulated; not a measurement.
{"series": "Adsorption of the compounds MH4 on Si(100)-(2×1), with one H on each dimer atom", "what_changes": "the central atom M", "about": "These values are gathered from the members' own records, and the series may have further members that aren't given here. A pair of members is compared in the methods that have both. The methods disagree on it if two put it in opposite orders, each by more than any stated margin, and it's otherwise too close to tell if one is within that margin. Signs are counted likewise. A percentage is null where the mean size is within the margin. Agreement between methods doesn't show that they're right.", "quantities": [{"quantity": "adsorption energy, in eV", "methods_and_checks": ["Plane-wave PAW DFT, with one adsorbate in a periodic slab's cell. A learned potential proposed the poses, r²SCAN+rVV10 relaxed the best, and the other functionals took its lowest structure, which they relaxed again on metals and left as it was elsewhere, so another form may be lower in them. Each value is for the lowest structure found in which the adsorbate stays whole, counted from the clean slab and the free adsorbate, and is negative for binding. A member that reacted in every start, or in effect in its lowest structure, is missing. Reactions weren't searched for and no barrier was calculated, so a member with no remark on a lower product may be only metastable too. Members can also differ in their cell, as each one's coverage shows, and unlike surfaces in their slab's thickness and in how fully they're ended."], "members": [{"member": "CH4", "note": "0.8 per nm²; no bond to the surface; its class is unchecked against measurements", "r²SCAN+rVV10": -0.12, "rev-vdW-DF2": -0.12, "RPBE-D3": -0.13, "HSE06-D3": -0.16, "ωB97M-V": -0.16}, {"member": "SiH4", "note": "0.8 per nm²; no bond to the surface; its class is unchecked against measurements", "r²SCAN+rVV10": -0.19, "rev-vdW-DF2": -0.2, "RPBE-D3": -0.18, "HSE06-D3": -0.3, "ωB97M-V": -0.27}, {"member": "GeH4", "note": "0.8 per nm²; no bond to the surface; its class is unchecked against measurements", "r²SCAN+rVV10": -0.19, "rev-vdW-DF2": -0.19, "RPBE-D3": -0.18, "HSE06-D3": -0.3, "ωB97M-V": -0.27}], "agreement": {"margin": 0.05, "all methods": {"on_each_member's_sign": {"agree": 3, "disagree": 0}, "on_each_pair's_order": {"agree": 0, "disagree": 0, "too_close_to_tell": 3}}, "rev-vdW-DF2 against r²SCAN+rVV10": {"on_each_member's_sign": {"agree": 3, "disagree": 0}, "on_each_pair's_order": {"agree": 2, "disagree": 0, "too_close_to_tell": 1}, "mean_difference": -0.00333, "mean_absolute_difference_as_percent_of_the_mean_size": 2.0, "mean_absolute_difference_in_changes_between_members_as_percent_of_their_mean_size": null}, "RPBE-D3 against r²SCAN+rVV10": {"on_each_member's_sign": {"agree": 3, "disagree": 0}, "on_each_pair's_order": {"agree": 0, "disagree": 0, "too_close_to_tell": 3}, "mean_difference": 0.00333, "mean_absolute_difference_as_percent_of_the_mean_size": 6.0, "mean_absolute_difference_in_changes_between_members_as_percent_of_their_mean_size": null}, "HSE06-D3 against r²SCAN+rVV10": {"on_each_member's_sign": {"agree": 3, "disagree": 0}, "on_each_pair's_order": {"agree": 2, "disagree": 0, "too_close_to_tell": 1}, "mean_difference": -0.0867, "mean_absolute_difference_as_percent_of_the_mean_size": 52.0, "mean_absolute_difference_in_changes_between_members_as_percent_of_their_mean_size": null}, "ωB97M-V against r²SCAN+rVV10": {"on_each_member's_sign": {"agree": 3, "disagree": 0}, "on_each_pair's_order": {"agree": 2, "disagree": 0, "too_close_to_tell": 1}, "mean_difference": -0.0667, "mean_absolute_difference_as_percent_of_the_mean_size": 40.0, "mean_absolute_difference_in_changes_between_members_as_percent_of_their_mean_size": null}}}]}